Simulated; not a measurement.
{"formula": "BaRhAl4Si2", "space_group": "P4/mmm", "property": "Bader charges", "method": {"name": "r²SCAN, with Bader's analysis of the density", "program": "our DFT code", "known_error": "In our tests on over 100 crystals, our DFT code's and VASP's mean charges of an element differed by 0.01 e in the median, and by about 0.3 e at most, in perchlorates, where our DFT code's match a calculation with all the electrons."}, "notes": ["A Bader charge is not an oxidation state: in a salt it's usually smaller, and in an alloy it also counts how the atoms share the space.", "Our own script averages the atoms' charges, and gives any maximum of the density on a bond between two like atoms of a non-metal or metalloid to those atoms.", "Electrons between the atoms, as in an electride, count as an atom's unless the density has a maximum there."], "structure": {"cell": {"a": 4.29, "c": 8.29}, "sites": [["Ba", "1a", 0, 0, 0], ["Rh", "1b", 0, 0, 0.5], ["Al", "4i", 0, 0.5, 0.3366], ["Si", "2h", 0.5, 0.5, 0.1487]], "relaxed_in": "r²SCAN", "starting_structure": "a guess, made by putting other elements into another crystal's structure, and relaxing or resizing it with learned potentials"}, "values": {"mean_charges_e": {"Ba": 1.12, "Rh": -4.17, "Al": 1.67, "Si": -1.82}, "mean_basin_volumes_Å3": {"Ba": 23.8, "Rh": 37.0, "Al": 8.8, "Si": 28.2}}, "ground_state": {"method": "r²SCAN", "program": "our DFT code", "energy_above_hull_meV_per_atom": 2, "magnetic_order": "none"}, "run_times": {"this_property": ["Our DFT code, r²SCAN single point with Bader charges (8 atoms, 576 k-points): 17 s on 4 vCPUs (AMD EPYC)."]}}